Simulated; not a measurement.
{"formula": "Ca2GaTaO6", "space_group": "P2_1/c", "property": "Bader charges", "method": {"name": "r²SCAN, with Bader's analysis of the density", "program": "our DFT code", "known_error": "In our tests on over 100 crystals, our DFT code's and VASP's mean charges of an element differed by 0.01 e in the median, and by about 0.3 e at most, in perchlorates, where our DFT code's match a calculation with all the electrons."}, "notes": ["A Bader charge is not an oxidation state: in a salt it's usually smaller, and in an alloy it also counts how the atoms share the space.", "Our own script averages the atoms' charges, and gives any maximum of the density on a bond between two like atoms of a non-metal or metalloid to those atoms.", "The values leave out spin–orbit coupling.", "The remaining notes are on the crystal's structure and ground state.", "In a wide-gap oxide of Ti, V, Nb, Ta, Mo or W, the gap in r²SCAN is typically 0 to 15% below the measured edge of absorption, by our tests."], "values": {"mean_charges_e": {"Ca": 1.61, "Ga": 2.03, "Ta": 2.98, "O": -1.37}, "mean_basin_volumes_Å3": {"Ca": 11.3, "Ga": 6.8, "Ta": 8.8, "O": 12.7}}, "structure": {"cell": {"a": 5.404, "b": 5.514, "c": 9.388, "beta": 124.96}, "sites": [["Ca", "4e", 0.2383, 0.045, 0.7486], ["Ga", "2a", 0, 0, 0], ["Ta", "2d", 0.5, 0, 0.5], ["O", "4e", 0.1639, 0.2073, 0.4573], ["O", "4e", 0.2494, 0.7086, 0.4555], ["O", "4e", 0.3332, 0.023, 0.2498]], "relaxed_in": "r²SCAN", "starting_structure": "a guess, made by putting other elements into a known structure and scaling its cell"}, "ground_state": {"method": "r²SCAN", "program": "our DFT code", "energy_above_hull_meV_per_atom": 0, "magnetic_order": "none"}, "run_times": {"this_property": ["Our DFT code, r²SCAN single point with Bader charges (20 atoms, 200 k-points): 14 s on 16 vCPUs (AMD EPYC)."]}}